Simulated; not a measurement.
{"series": "Pairs of Y on a site of Al with a defect on a site of Al in wurtzite AlN, at the charge -1", "what_changes": "the partner", "about": "These values are gathered from the members' own records, and the series may have further members that aren't given here. A pair of members is compared in the methods that have both. The methods disagree on it if two put it in opposite orders, each by more than any stated margin, and it's otherwise too close to tell if one is within that margin. Signs are counted likewise. A percentage is null where the mean size is within the margin. Agreement between methods doesn't show that they're right.", "quantities": [{"quantity": "the relaxation volume with the Fermi level tied to the valence band's edge, in Å³", "methods_and_checks": ["Plane-wave PAW DFT, from supercells' stresses, with each method on its own lattice. Against measurements, and as a share of their mean size, HSE06 missed the volumes of 12 dopants in Si, Ge, GaAs and diamond by 20% on average, the pressure shifts of 16 levels in Si, Ge, GaAs and InP by 19%, and the traceless dipoles of 6 defects in Si and diamond by 26%, with every clear sign right. Most of those levels' shifts are largely the band's own. No other host was checked, and so no oxide or nitride."], "members": [{"member": "B on a site of Al", "HSE06": 8.5, "DD-r²SCAN": 8.8, "r²SCAN": 8.7}, {"member": "Be on a site of Al", "HSE06": 8.5, "DD-r²SCAN": 8.8, "r²SCAN": 8.7}, {"member": "Hf on a site of Al", "HSE06": 22.7, "DD-r²SCAN": 22.9, "r²SCAN": 22.8}, {"member": "Li on a site of Al", "HSE06": 14.3, "DD-r²SCAN": 14.4, "r²SCAN": 14.2}, {"member": "Mg on a site of Al", "HSE06": 17.3, "DD-r²SCAN": 17.3, "r²SCAN": 17.3, "HSEsol": 16.7}, {"member": "Sc on a site of Al", "HSE06": 22.1, "DD-r²SCAN": 22.2, "r²SCAN": 22.2, "HSEsol": 21.3}, {"member": "Si on a site of Al", "HSE06": 13.8, "DD-r²SCAN": 14.0, "r²SCAN": 14.2}, {"member": "Ti on a site of Al", "HSE06": 18.6, "DD-r²SCAN": 19.2, "r²SCAN": 18.5}, {"member": "Zn on a site of Al", "HSE06": 16.5, "DD-r²SCAN": 16.4, "r²SCAN": 16.3}, {"member": "Zr on a site of Al", "HSE06": 22.7, "DD-r²SCAN": 23.1, "r²SCAN": 23.2}, {"member": "a vacancy of Al", "HSE06": 14.6, "DD-r²SCAN": 15.0, "r²SCAN": 14.4}], "agreement": {"margin": 0.7, "all methods": {"on_each_member's_sign": {"agree": 11, "disagree": 0}, "on_each_pair's_order": {"agree": 48, "disagree": 0, "too_close_to_tell": 7}}, "DD-r²SCAN against HSE06": {"on_each_member's_sign": {"agree": 11, "disagree": 0}, "on_each_pair's_order": {"agree": 49, "disagree": 0, "too_close_to_tell": 6}, "mean_difference": 0.227, "mean_absolute_difference_as_percent_of_the_mean_size": 1.5, "mean_absolute_difference_in_changes_between_members_as_percent_of_their_mean_size": 4.0}, "r²SCAN against HSE06": {"on_each_member's_sign": {"agree": 11, "disagree": 0}, "on_each_pair's_order": {"agree": 48, "disagree": 0, "too_close_to_tell": 7}, "mean_difference": 0.0818, "mean_absolute_difference_as_percent_of_the_mean_size": 1.2, "mean_absolute_difference_in_changes_between_members_as_percent_of_their_mean_size": 4.6}, "HSEsol against HSE06": {"on_each_member's_sign": {"agree": 2, "disagree": 0}, "on_each_pair's_order": {"agree": 1, "disagree": 0}, "mean_difference": -0.7, "mean_absolute_difference_as_percent_of_the_mean_size": 3.6, "mean_absolute_difference_in_changes_between_members_as_percent_of_their_mean_size": 4.2}}}]}